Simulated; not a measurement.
{"material": "R-3m GeSb₂Te₄(0001) on R-3m Bi₂Te₂S(0001)", "family": "junctions of semiconductors and insulators", "design": {"substrate": "Bi2Te2S", "film": "GeSb2Te4", "fit": 1}, "method": "One abrupt interface between two stoichiometric slabs in vacuum, at 0 K, with the film strained to the substrate. Indices are on the axes of each space group's standard setting. Each crystal was relaxed beforehand in r²SCAN+rVV10 in VASP. The learned potential PET-MAD ranked its faces and endings, and with D3 chose the arrangement, and but for magnetic metals and some other magnets set the film's thinning and inner displacements and each slab's far face, which DFT holds as they are. r²SCAN+rVV10 in our DFT code (PAW, 480 eV, dipole correction) relaxed up to 6 Å on each side of the interface, and the same atoms of each slab alone, for up to three pairs of endings. The values are those of the pair with the highest work of separation less the cost of its two cuts, which is the potential's less what the bare slabs gain in DFT. Band edges are those of the unstrained bulk crystals in HSE06, plus any spin–orbit shift, lined up by the atoms' potentials in each slab's middle, and followed to the interface along any field there. The spin–orbit shifts of Bi₂Te₂S and GeSb₂Te₄ are HSE06's own, on that build. They're how far the whole zone's edges move, against the mean potential, when the coupling is turned on.", "check_against_measurements": {"summary": "The valence offsets were compared with published measurements on 103 pairs, whatever face was measured, and the conduction offsets on 40, many of them derived from measured gaps. They were 0.91 and 0.93 eV off (root mean square). Half of the valence offsets were within 0.38 eV, but 19 missed by over 1 eV, and the worst by 3.9 eV. Sorted afterwards, those with a face that is said to be made neutral by a partly filled plane, or with a warning of a field, did no better than predicting no change, and those with a gap of over 6 eV were about 1.2 eV off. The work and the dipole are unchecked. About a fifth of the library was added after this comparison: most of its magnets, ordered alloys and semimetals, every crystal of over 24 atoms, and those with Pr, Nd or a noble gas.", "properties": {"valence offset": {"bar": "missed, with a mean error in a change of 0.92 eV, against a bar of 0.35 and 1.76 for predicting no change", "least_change_taken_as_resolved": "0.95 eV"}, "conduction offset": {"bar": "missed, with a mean error in a change of 0.70 eV, against a bar of 0.35 and 1.42 for predicting no change", "least_change_taken_as_resolved": "0.95 eV"}}}, "known_limit": "Our DFT code often warns that a k-mesh, which is shifted off Γ, lacks the crystal's symmetry. For 107 bulk crystals with that warning, the HSE06 gaps were within 0.1 eV of VASP's. Its effect on the slabs is untested.", "warnings": ["GeSb₂Te₄ is a small ordered cell, which stands for a crystal whose mixed atoms are usually disordered. Its gap and band edges may differ from a random one's by a few tenths of an eV.", "Nothing tests how far the two crystals would react in time, or whether this interface could be grown. Other faces, endings or oxygen contents can give very different values."], "caution": "Some of these results are doubtful; see the notes after them.", "substrate": {"formula": "Bi2Te2S", "space_group": "R-3m", "lattice_lengths_A": [4.259, 4.259, 30.581], "face": "(0001)", "cells_in_the_ending": 1, "outer_planes_before_relaxing": "Te, Bi at 1.8 Å", "on_the_relaxed_bare_face": "each element's outermost atom lies at a depth of 0.0 Å for Te, 1.8 Å for Bi and 3.5 Å for S", "hse06_gap_eV": 0.14, "r2scan_rvv10_gap_without_spin_orbit_coupling_eV": 0.61, "spin_orbit_coupling_included": true, "bare_ionisation_energy_eV": 5.33, "bare_electron_affinity_eV": 5.19}, "film": {"formula": "GeSb2Te4", "space_group": "R-3m", "lattice_lengths_A": [4.26, 4.26, 41.25], "face": "(0001)", "cells_in_the_ending": 1, "outer_planes_before_relaxing": "Te, Sb at 1.7 Å", "on_the_relaxed_bare_face": "each element's outermost atom lies at a depth of 0.0 Å for Te, 1.7 Å for Sb and 5.4 Å for Ge", "note": "The lattice lengths are the unstrained crystal's, and the bare levels the strained film's.", "hse06_gap_eV": 0.12, "r2scan_rvv10_gap_without_spin_orbit_coupling_eV": 0.31, "spin_orbit_coupling_included": true, "bare_ionisation_energy_eV": 4.6, "bare_electron_affinity_eV": 4.47}, "fit": "1 cell of GeSb₂Te₄(0001) on 1 of Bi₂Te₂S(0001), with [11-20] along [1-210], in 15.7 Å² and 29 atoms; the film is strained by +0.0% and +0.0% in the plane and +0.1% along its normal", "values": {"valence_offset_eV": null, "conduction_offset_eV": null, "work_of_separation_J_per_m2": 0.32, "shortest_distance_across_A": 3.91, "interface_dipole_eV": null, "alignment": null}, "standard_errors": {"valence_offset_eV": null, "conduction_offset_eV": null, "interface_dipole_eV": null}, "definitions": {"valence_offset_eV": "The film's valence edge less the substrate's.", "conduction_offset_eV": "The film's conduction edge less the substrate's.", "work_of_separation_J_per_m2": "The energy to part the interface into two relaxed slabs, with the film still strained.", "shortest_distance_across_A": "The shortest distance between an atom of the substrate and one of the film.", "interface_dipole_eV": "How far joining raises the film's levels against the substrate's, from where a common vacuum level puts them.", "standard_errors": "Rough allowances for tied endings, a field in a slab, charge in r²SCAN's bands or a semimetal's gap on the k-mesh. They aren't statistical, and leave out the method's own error."}, "search": ["the learned potential PET-MAD, with D3's dispersion, relaxed 32 placings, and has a work of separation of 0.32 J/m² for this one", "Bi₂Te₂S ends, before relaxing and in one cell of its face, in Te, Bi at 1.8 Å", "GeSb₂Te₄ ends, before relaxing and in one cell of its face, in Te, Sb at 1.7 Å"], "other_endings": [], "bonding": "shortest distance across 3.91 Å (Te–Te, the film's atom first); contacts within 1.17 times their covalent radii and 0.7 Å of both atoms' shortest: none", "structure": {"cell_A": [[4.259, 0.0, 0.0], [-2.13, 3.689, 0.0], [0.0, 0.0, 69.12]], "symbols": "Te Bi S Bi Te Te Bi S Bi Te Te Bi S Bi Te Te Sb Te Ge Te Sb Te Te Sb Te Ge Te Sb Te", "substrate_atoms": 15, "positions_from_the_learned_potential_A": [[0.01, 0.0, 7.06], [2.13, 1.24, 8.84], [0.0, 2.46, 10.58], [2.13, 3.69, 12.3], [2.13, 1.23, 14.08], [-0.0, 2.46, 17.26], [0.0, 0.0, 19.04], [2.13, 1.23, 20.77], [-0.0, 2.46, 22.5], [0.0, 0.0, 24.27], [2.13, 1.23, 27.45], [0.0, 2.46, 29.23], [2.13, 3.68, 30.96], [2.12, 1.22, 32.69], [-0.0, 2.45, 34.47], [2.18, 1.2, 62.06], [-2.08, 3.66, 60.36], [0.05, 2.43, 58.35], [2.18, 1.2, 56.69], [-2.08, 3.66, 55.0], [0.05, 2.43, 52.99], [2.18, 1.2, 51.29], [-2.08, 3.66, 48.33], [0.05, 2.43, 46.63], [2.18, 1.2, 44.62], [-2.08, 3.66, 42.93], [0.04, 2.43, 41.27], [2.18, 1.2, 39.25], [-2.09, 3.66, 37.55]], "relaxed_positions_A": [[0.01, 0.0, 7.06], [2.13, 1.24, 8.84], [0.0, 2.46, 10.58], [2.13, 3.69, 12.3], [2.13, 1.23, 14.08], [0.0, 2.46, 17.26], [0.0, 0.0, 19.04], [2.13, 1.23, 20.77], [0.0, 2.46, 22.5], [0.0, 0.0, 24.27], [2.13, 1.23, 27.45], [0.0, 2.46, 29.23], [2.13, 3.68, 30.96], [2.13, 1.22, 32.69], [0.0, 2.45, 34.47], [2.16, 1.21, 62.07], [-2.09, 3.67, 60.37], [0.03, 2.44, 58.36], [2.16, 1.21, 56.7], [-2.1, 3.67, 55.01], [0.03, 2.44, 53.0], [2.16, 1.21, 51.3], [-2.1, 3.67, 48.34], [0.03, 2.44, 46.64], [2.16, 1.21, 44.63], [-2.1, 3.67, 42.94], [0.05, 2.43, 41.26], [2.15, 1.22, 39.25], [-2.08, 3.66, 37.55]], "largest_force_eV_per_A": 0.019}, "notes_on_the_results": {"warnings": ["Spin–orbit coupling may close or invert Bi₂Te₂S's gap, so its edges may be out by a few tenths of an eV.", "Spin–orbit coupling may close or invert GeSb₂Te₄'s gap, so its edges may be out by a few tenths of an eV.", "The comparison with measurements had no search of the whole zone, and took every spin–orbit shift from r²SCAN, so it doesn't test how the edges of Bi₂Te₂S and GeSb₂Te₄ are found here."], "why_null": "Values of valence_offset_eV, conduction_offset_eV, interface_dipole_eV and alignment that aren't known to be sound are left out."}, "run_times": ["structure search with the learned potential PET-MAD and D3 (29 atoms): 74 s on 16 vCPUs (AMD EPYC).", "r²SCAN+rVV10 potentials and edges of a bulk crystal in our DFT code, 2 runs (5 to 7 atoms): 14 to 18 s each on 16 vCPUs (AMD EPYC, Intel Xeon).", "HSE06 band edges of a bulk crystal in our DFT code, 2 runs (5 to 7 atoms): 16 to 31 s each on 16 vCPUs (AMD EPYC).", "r²SCAN+rVV10 relaxation of a slab in our DFT code, 3 runs (14 to 29 atoms): 17 to 53 s each on 16 vCPUs (AMD EPYC, Intel Xeon).", "r²SCAN+rVV10 single point of a slab in our DFT code, 3 runs (14 to 29 atoms): 17 to 32 s each on 16 vCPUs (AMD EPYC).", "HSE06 band edges of Bi₂Te₂S, at listed points and over the zone, in our DFT code (5 atoms): 21 s on 16 vCPUs (Intel Xeon).", "HSE06 band edges of Bi₂Te₂S over the zone, without and with spin–orbit coupling, each started from r²SCAN, in our DFT code (5 atoms): 418 s on 16 vCPUs (Intel Xeon).", "HSE06 band edges of GeSb₂Te₄, at listed points and over the zone, in our DFT code (7 atoms): 35 s on 16 vCPUs (Intel Xeon).", "HSE06 band edges of GeSb₂Te₄ over the zone, without and with spin–orbit coupling, each started from r²SCAN, in our DFT code (7 atoms): 131 s on 16 vCPUs (Intel Xeon)."]}